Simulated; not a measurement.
{"formula": "Zr5InSn3", "space_group": "P6_3/mcm", "property": "orbital make-up of the electronic states", "method": {"name": "r²SCAN, with Löwdin's projections of the states", "program": "our DFT code", "known_error": "In our tests on 61 crystals, our DFT code and VASP agreed within 0.05 eV on a centre and 1 point on a share nine times in ten, but another choice of orbitals often changes a share by 10 to 60% of itself, and typically moves a centre by 0.1 eV, or by 0.3 for an early metal's d and 0.7 for a metal's p."}, "notes": ["Our DFT code projects the states on free atoms' orbitals, made orthogonal by Löwdin's method, and our own script averages over energy, so counts and shares are approximate.", "A shell's centre is the mean energy of the middle 80% of its filled states, over all its element's atoms, and its marks are the means around their 10% and 90% points. Its count includes its share of the bonds, so a formally empty shell has one too.", "Energies are from the Fermi level, and states are counted down to −17 eV. A shell may have gaps between its marks, so its centre is a mean and needn't be a level. Weight in a distant band can pull a mark far out, and the centre too.", "Densities of states are of both spins, and are converged to about 5%, except beside narrow peaks and in dips. Those at the Fermi level are averaged over about 0.1 eV, so beside a steep edge they take in its tail.", "The rest of the states lies in shells that aren't named, such as most elements' outer s, or in no orbital, as between the atoms. Most metals' empty p shells aren't projected on, so their neighbours' counts and shares take in part of that weight.", "These states are calculated without spin–orbit coupling, which would split In 5p and Sn 5p."], "structure": {"cell": {"a": 8.799, "c": 5.961}, "sites": [["Zr", "4d", "1/3", "2/3", 0], ["Zr", "6g", 0.2808, 0, 0.25], ["In", "2b", 0, 0, 0], ["Sn", "6g", 0.6169, 0, 0.25]], "relaxed_in": "r²SCAN", "starting_structure": "a guess, made by putting other elements into another crystal's structure, and relaxing or resizing it with learned potentials"}, "values": {"filled_shells": {"Zr 4d": {"electrons_per_atom": 3.2, "centre_eV": -1.57, "lower_mark_eV": -4.9, "upper_mark_eV": -0.3}, "In 5s": {"electrons_per_atom": 1.1, "centre_eV": -6.02, "lower_mark_eV": -8.5, "upper_mark_eV": -2.9}, "In 5p": {"electrons_per_atom": 2.1, "centre_eV": -2.9, "lower_mark_eV": -7.4, "upper_mark_eV": -0.5}, "Sn 5s": {"electrons_per_atom": 1.3, "centre_eV": -7.67, "lower_mark_eV": -8.7, "upper_mark_eV": -5.2}, "Sn 5p": {"electrons_per_atom": 2.9, "centre_eV": -2.52, "lower_mark_eV": -4.5, "upper_mark_eV": -1.0}}, "states_at_the_fermi_level_per_eV_per_atom": 0.61, "mean_states_per_eV_per_atom_in_ranges_from_the_fermi_level": {"−1.5 to 0 eV": 0.82, "−0.3 to 0 eV": 0.77, "0 to 0.3 eV": 0.5, "0 to 1.5 eV": 0.5}, "shares_at_the_fermi_level_percent": {"Zr 4d": 80, "Sn 5p": 8, "In 5p": 7, "Sn 5s": 1, "the rest": 5}, "states_at_the_fermi_level_per_eV_per_atom_of_its_element": {"Zr 4d": 0.88, "In 5s": 0.01, "In 5p": 0.37, "Sn 5s": 0.011, "Sn 5p": 0.14}}, "ground_state": {"method": "r²SCAN", "program": "our DFT code", "energy_above_hull_meV_per_atom": 0, "magnetic_order": "none"}, "notes_on_the_results": {"notes": ["Within 1.5 eV of the Fermi level the density of states, per eV and atom and averaged over about 0.1 eV, is highest (1.10) at −0.45 eV. It stays above half of that from −1.13 to +0.08 eV. Within 1.5 eV of the Fermi level it is lowest (0.29) at +0.55 eV."]}, "run_times": {"this_property": ["Our DFT code, r²SCAN single point with density of states (18 atoms, 150 k-points, 891-point k-mesh for the density of states): 33 s on 16 vCPUs (AMD EPYC)."]}}